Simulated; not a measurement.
{"material": "Ia-3 Dy₂O₃(110) on Fm-3m PbS(100)", "family": "junctions of semiconductors and insulators", "design": {"substrate": "PbS", "film": "Dy2O3", "fit": 1}, "method": "One abrupt interface between two stoichiometric slabs in vacuum, at 0 K, with the film strained to the substrate. Indices are on the axes of each space group's standard setting. Each crystal was relaxed beforehand in r²SCAN+rVV10 in VASP. The learned potential PET-MAD ranked its faces and endings, and with D3 chose the arrangement, and but for magnetic metals and some other magnets set the film's thinning and inner displacements and each slab's far face, which DFT holds as they are. r²SCAN+rVV10 in our DFT code (PAW, 480 eV, dipole correction) relaxed up to 6 Å on each side of the interface, and the same atoms of each slab alone, for up to three pairs of endings. The values are those of the pair with the highest work of separation less the cost of its two cuts, which is the potential's less what the bare slabs gain in DFT. Band edges are those of the unstrained bulk crystals in HSE06, plus any spin–orbit shift, lined up by the atoms' potentials in each slab's middle, and followed to the interface along any field there. The spin–orbit shifts of PbS are HSE06's own, on that build. They're how far the whole zone's edges move, against the mean potential, when the coupling is turned on. The spin–orbit shifts of Dy₂O₃ are from r²SCAN in VASP.", "check_against_measurements": {"summary": "The valence offsets were compared with published measurements on 103 pairs, whatever face was measured, and the conduction offsets on 40, many of them derived from measured gaps. They were 0.91 and 0.93 eV off (root mean square). Half of the valence offsets were within 0.38 eV, but 19 missed by over 1 eV, and the worst by 3.9 eV. Sorted afterwards, those with a face that is said to be made neutral by a partly filled plane, or with a warning of a field, did no better than predicting no change, and those with a gap of over 6 eV were about 1.2 eV off. The work and the dipole are unchecked. About a fifth of the library was added after this comparison: most of its magnets, ordered alloys and semimetals, every crystal of over 24 atoms, and those with Pr, Nd or a noble gas.", "properties": {"valence offset": {"bar": "missed, with a mean error in a change of 0.92 eV, against a bar of 0.35 and 1.76 for predicting no change", "least_change_taken_as_resolved": "0.95 eV"}, "conduction offset": {"bar": "missed, with a mean error in a change of 0.70 eV, against a bar of 0.35 and 1.42 for predicting no change", "least_change_taken_as_resolved": "0.95 eV"}}}, "known_limit": "Where our DFT code holds a lanthanide's 4f shell in the core, it uses pslibrary's PAW files with an added f projector. That projector was set by agreement with VASP, so a repeat in VASP isn't wholly independent. Our DFT code often warns that a k-mesh, which is shifted off Γ, lacks the crystal's symmetry. For 107 bulk crystals with that warning, the HSE06 gaps were within 0.1 eV of VASP's. Its effect on the slabs is untested.", "warnings": ["The 4f electrons of Dy are held in the core, as for a trivalent atom, by pslibrary's PAW files with an added f projector that was set by agreement with VASP.", "Only those faces of Dy₂O₃ that have small cells were tried, so it may have one of lower energy.", "Nothing tests how far the two crystals would react in time, or whether this interface could be grown. Other faces, endings or oxygen contents can give very different values."], "caution": "Some of these results are doubtful; see the notes after them.", "substrate": {"formula": "PbS", "space_group": "Fm-3m", "lattice_lengths_A": [5.944, 5.944, 5.944], "face": "(100)", "cells_in_the_ending": 1, "outer_planes_before_relaxing": "PbS, PbS at 3.0 Å", "on_the_relaxed_bare_face": "each element's outermost atom lies at a depth of 0.0 Å for Pb and 0.0 Å for S", "hse06_gap_eV": 0.3, "r2scan_rvv10_gap_without_spin_orbit_coupling_eV": 0.59, "spin_orbit_coupling_included": true, "bare_ionisation_energy_eV": 4.4, "bare_electron_affinity_eV": 4.1}, "film": {"formula": "Dy2O3", "space_group": "Ia-3", "lattice_lengths_A": null, "face": "(110)", "cells_in_the_ending": 1, "outer_planes_before_relaxing": "Dy₃O₃, DyO₃ at 0.4 Å, DyO₃ at 1.9 Å, Dy₃O₂ at 2.2 Å", "on_the_relaxed_bare_face": "each element's outermost atom lies at a depth of 0.0 Å for O and 0.1 Å for Dy", "note": "The lattice lengths are the unstrained crystal's, and the bare levels the strained film's.", "hse06_gap_eV": 5.49, "r2scan_rvv10_gap_without_spin_orbit_coupling_eV": 4.43, "spin_orbit_coupling_included": true, "bare_ionisation_energy_eV": 5.91, "bare_electron_affinity_eV": 0.42}, "fit": null, "values": {"valence_offset_eV": -2.72, "conduction_offset_eV": 2.47, "work_of_separation_J_per_m2": 0.81, "shortest_distance_across_A": 2.31, "interface_dipole_eV": -1.22, "alignment": "straddling (type I), with the lower conduction edge in PbS and the higher valence edge in PbS"}, "standard_errors": {"work_of_separation_J_per_m2": 0.01, "valence_offset_eV": 0.02, "conduction_offset_eV": 0.02, "interface_dipole_eV": 0.08}, "definitions": {"valence_offset_eV": "The film's valence edge less the substrate's.", "conduction_offset_eV": "The film's conduction edge less the substrate's.", "work_of_separation_J_per_m2": "The energy to part the interface into two relaxed slabs, with the film still strained.", "shortest_distance_across_A": "The shortest distance between an atom of the substrate and one of the film.", "interface_dipole_eV": "How far joining raises the film's levels against the substrate's, from where a common vacuum level puts them.", "standard_errors": "Rough allowances for tied endings, a field in a slab, charge in r²SCAN's bands or a semimetal's gap on the k-mesh. They aren't statistical, and leave out the method's own error."}, "search": ["the learned potential PET-MAD, with D3's dispersion, relaxed 32 placings of 2 pairs of endings, and has a work of separation of 0.80 J/m² for this one", "PbS ends, before relaxing and in one cell of its face, in PbS, PbS at 3.0 Å", "Dy₂O₃ ends, before relaxing and in one cell of its face, in Dy₃O₃, DyO₃ at 0.4 Å, DyO₃ at 1.9 Å, Dy₃O₂ at 2.2 Å", "the potential has no spin, and was given Y in place of Dy"], "other_endings": ["in the same DFT with Dy₂O₃ ending in DyO₃, Dy₃O₂ at 0.4 Å, O at 0.6 Å, Dy₃O₃ at 2.1 Å, which ranks 0.00 J/m² behind: valence offset −2.76 eV, conduction offset +2.43 eV, dipole −1.05 eV and work of separation 0.79 J/m², with a bare ionisation energy of 6.11 eV for Dy₂O₃ and O–Pb nearest across (its joined cell's furthest atom, of Pb, moved 1.31 Å; less sure, for a rearranged joined cell)", "another pair of endings ties with the first, in this ranking or in the potential's alone, so its values could have come first"], "bonding": "shortest distance across 2.31 Å (O–Pb, the film's atom first); contacts within 1.17 times their covalent radii and 0.7 Å of both atoms' shortest: O–Pb 2.5 per nm² at 2.31–2.41 Å, Dy–S 3.8 per nm² at 2.73–2.99 Å, Dy–Pb 1.9 per nm² at 3.25–3.40 Å", "structure": {"cell_A": [[4.203, 8.407, 0.0], [-16.813, 4.203, 0.0], [0.0, 0.0, 53.76]], "symbols": "Pb S Pb S Pb S Pb S Pb S Pb S Pb S Pb S Pb S Pb S Pb S Pb S Pb S Pb S Pb S Pb S Pb S Pb S Pb S Pb S Pb S Pb S Pb S Pb S Pb S Pb S Pb S Pb S Pb S Pb S Pb S Pb S Pb S Pb S Pb S Pb S Pb S Pb S Pb S Pb S Pb S Pb S Pb S Pb S Pb S Pb S Pb S Pb S Pb S Pb S Pb S Pb S Pb S Pb S Pb S Pb S Pb S Pb S Pb S Pb S Pb S Pb S Pb S Pb S Pb S Pb S Pb S Pb S Pb S Pb S Pb S Pb S O Dy O O Dy Dy O O Dy O Dy O O O Dy Dy O O O Dy O Dy O O Dy Dy O O Dy O Dy O O O Dy Dy O O O Dy O Dy O O Dy Dy O O Dy O Dy O O O Dy Dy O O O Dy O Dy O O Dy Dy O O Dy O Dy O O O Dy Dy O O O Dy O Dy O O Dy Dy O O Dy O Dy O O O Dy Dy O O O Dy O Dy O O Dy Dy O O Dy O Dy O O O Dy Dy O O O Dy O Dy O O Dy Dy O O Dy O Dy O O O Dy Dy O O O Dy O Dy O O Dy Dy O O Dy O Dy O O O Dy Dy O O O Dy O Dy O O Dy Dy O O Dy O Dy O O O Dy Dy O O O Dy O Dy O O Dy Dy O O Dy O Dy O O O Dy Dy O O O Dy", "substrate_atoms": 144, "positions_from_the_learned_potential_A": [[-10.5, 6.31, 6.6], [-12.6, 4.21, 6.64], [-12.61, 4.2, 9.42], [-10.5, 6.3, 9.37], [-10.51, 6.3, 12.53], [-12.61, 4.2, 12.53], [-12.61, 4.2, 15.5], [-10.51, 6.3, 15.5], [-10.51, 6.3, 18.47], [-12.61, 4.2, 18.47], [-12.61, 4.2, 21.44], [-10.51, 6.3, 21.44], [-10.65, 6.46, 24.42], [-12.57, 4.26, 24.42], [-12.26, 4.59, 27.51], [-10.52, 6.65, 27.19], [-10.5, 10.51, 6.6], [-12.6, 8.41, 6.64], [-12.61, 8.4, 9.42], [-10.5, 10.51, 9.37], [-10.51, 10.51, 12.53], [-12.61, 8.41, 12.53], [-12.61, 8.41, 15.5], [-10.51, 10.51, 15.5], [-10.51, 10.51, 18.47], [-12.61, 8.41, 18.47], [-12.61, 8.41, 21.44], [-10.51, 10.51, 21.44], [-10.53, 10.62, 24.42], [-12.58, 8.5, 24.39], [-11.9, 8.82, 28.15], [-10.33, 10.8, 27.31], [-6.3, 6.31, 6.6], [-8.4, 4.21, 6.64], [-8.4, 4.2, 9.42], [-6.3, 6.3, 9.37], [-6.3, 6.3, 12.53], [-8.41, 4.2, 12.53], [-8.41, 4.2, 15.5], [-6.3, 6.3, 15.5], [-6.3, 6.3, 18.47], [-8.41, 4.2, 18.47], [-8.41, 4.2, 21.44], [-6.3, 6.3, 21.44], [-6.28, 6.17, 24.45], [-8.4, 4.15, 24.48], [-8.48, 4.03, 27.07], [-6.48, 6.21, 27.33], [-6.3, 10.51, 6.6], [-8.4, 8.41, 6.64], [-8.4, 8.4, 9.42], [-6.3, 10.51, 9.37], [-6.3, 10.51, 12.53], [-8.41, 8.41, 12.53], [-8.41, 8.41, 15.5], [-6.3, 10.51, 15.5], [-6.3, 10.51, 18.47], [-8.41, 8.41, 18.47], [-8.41, 8.41, 21.44], [-6.3, 10.51, 21.44], [-6.38, 10.55, 24.42], [-8.38, 8.42, 24.51], [-8.22, 8.45, 27.18], [-6.26, 10.44, 27.17], [-2.1, 6.31, 6.6], [-4.2, 4.21, 6.64], [-4.2, 4.2, 9.42], [-2.1, 6.3, 9.37], [-2.1, 6.3, 12.53], [-4.2, 4.2, 12.53], [-4.2, 4.2, 15.5], [-2.1, 6.3, 15.5], [-2.1, 6.3, 18.47], [-4.2, 4.2, 18.47], [-4.2, 4.2, 21.44], [-2.1, 6.3, 21.44], [-2.06, 6.14, 24.56], [-4.26, 4.09, 24.38], [-4.4, 3.79, 27.57], [-2.32, 6.01, 27.4], [-6.3, 2.1, 6.6], [-4.2, 8.41, 6.64], [-4.2, 8.4, 9.42], [-6.3, 2.1, 9.37], [-6.3, 2.1, 12.53], [-4.2, 8.41, 12.53], [-4.2, 8.41, 15.5], [-6.3, 2.1, 15.5], [-6.3, 2.1, 18.47], [-4.2, 8.41, 18.47], [-4.2, 8.41, 21.44], [-6.3, 2.1, 21.44], [-6.22, 1.93, 24.46], [-4.24, 8.31, 24.47], [-4.45, 8.12, 27.14], [-6.6, 1.98, 27.62], [-14.71, 6.31, 6.6], [-16.81, 4.21, 6.64], [-12.61, 12.61, 9.42], [-14.71, 6.3, 9.37], [-14.71, 6.3, 12.53], [0.0, 0.0, 12.53], [-0.0, 0.0, 15.5], [-14.71, 6.3, 15.5], [-14.71, 6.3, 18.47], [-0.0, 0.0, 18.47], [-0.0, 0.0, 21.44], [-14.71, 6.3, 21.44], [-14.66, 6.44, 24.47], [-16.78, 4.25, 24.61], [-16.59, 4.41, 27.41], [-14.53, 6.36, 27.32], [2.11, 6.31, 6.6], [0.01, 4.21, 6.64], [0.0, 4.2, 9.42], [2.11, 6.3, 9.37], [2.1, 6.3, 12.53], [-0.0, 4.2, 12.53], [-0.0, 4.2, 15.5], [2.1, 6.3, 15.5], [2.1, 6.3, 18.47], [-0.0, 4.2, 18.47], [-0.0, 4.2, 21.44], [2.1, 6.3, 21.44], [2.06, 6.26, 24.56], [0.01, 4.18, 24.44], [-0.15, 4.21, 28.13], [2.08, 6.35, 27.46], [-2.1, 2.1, 6.6], [0.01, 8.41, 6.64], [0.0, 8.4, 9.42], [-2.1, 2.1, 9.37], [-2.1, 2.1, 12.53], [-0.0, 8.41, 12.53], [-0.0, 8.41, 15.5], [-2.1, 2.1, 15.5], [-2.1, 2.1, 18.47], [-0.0, 8.41, 18.47], [-0.0, 8.41, 21.44], [-2.1, 2.1, 21.44], [-2.11, 2.08, 24.48], [-0.02, 8.37, 24.48], [0.09, 8.22, 27.86], [-2.16, 2.01, 27.47], [-3.62, 1.57, 47.16], [-5.68, 6.43, 46.99], [-4.0, 5.07, 47.11], [0.52, 6.23, 46.95], [-5.13, 3.08, 46.79], [0.08, 4.14, 46.77], [-0.5, 2.01, 46.96], [-2.16, 9.63, 46.52], [-0.45, 8.16, 46.6], [-6.78, 4.69, 46.55], [-2.26, 1.94, 45.47], [1.52, 4.17, 45.22], [-4.72, 7.06, 45.18], [-1.33, 4.11, 45.18], [-3.15, 5.38, 45.07], [2.08, 6.38, 45.15], [-1.78, 7.19, 44.93], [-4.07, 3.21, 44.89], [0.98, 8.33, 44.9], [-3.29, 8.87, 44.81], [-13.15, 11.05, 43.51], [0.07, 3.89, 43.38], [-1.16, 1.85, 43.43], [-1.81, 9.62, 43.27], [-0.46, 7.8, 43.17], [-5.74, 6.75, 43.16], [0.89, 5.98, 43.08], [-3.99, 5.35, 42.96], [-5.2, 3.3, 42.95], [-4.63, 8.77, 42.85], [2.4, 6.75, 41.55], [-1.92, 7.27, 41.5], [-1.01, 3.99, 41.46], [0.83, 8.43, 41.39], [-1.97, 1.84, 41.3], [-3.04, 9.23, 41.33], [-3.79, 3.07, 41.23], [-0.43, 0.14, 41.14], [-6.68, 3.01, 41.16], [-2.82, 5.23, 41.07], [-15.13, 6.8, 39.77], [-0.45, 7.55, 39.7], [1.29, 6.05, 39.7], [-4.44, 5.25, 39.51], [0.06, 4.12, 39.45], [-5.2, 3.07, 39.45], [-1.76, 9.3, 39.39], [-1.18, 2.19, 39.19], [-16.25, 4.9, 39.19], [-1.58, 5.65, 39.12], [-3.37, 9.32, 37.83], [-3.72, 3.13, 37.74], [0.54, 8.1, 37.76], [-6.61, 3.07, 37.67], [2.08, 6.41, 37.6], [-3.16, 5.32, 37.57], [3.48, 8.22, 37.51], [1.12, 4.26, 37.44], [-4.28, 7.28, 37.4], [-2.29, 1.49, 37.34], [-1.58, 5.8, 36.04], [-5.19, 2.85, 35.95], [-2.2, 9.2, 35.94], [-0.78, 2.26, 35.84], [-5.73, 6.75, 35.72], [-0.47, 7.8, 35.72], [-4.37, 4.93, 35.6], [1.26, 6.39, 35.5], [0.05, 4.34, 35.49], [-3.57, 1.39, 35.4], [-2.84, 5.74, 34.12], [3.3, 8.32, 34.02], [-6.25, 2.99, 33.99], [-4.4, 7.41, 33.96], [-3.02, 9.24, 33.84], [-1.98, 1.91, 33.87], [1.46, 4.11, 33.75], [-1.45, 7.53, 33.68], [-1.41, 4.09, 33.69], [2.41, 6.26, 33.65], [-3.52, 1.7, 32.24], [-5.64, 6.58, 32.24], [-3.9, 5.07, 32.25], [0.84, 6.3, 32.04], [-5.16, 3.19, 31.96], [0.05, 4.12, 31.95], [-0.71, 1.97, 31.91], [-2.14, 9.67, 31.75], [-0.42, 8.13, 31.75], [-6.8, 4.67, 31.63], [-2.35, 2.09, 30.35], [1.51, 4.2, 30.18], [-4.5, 7.27, 30.45], [-1.34, 4.14, 30.19], [-3.04, 5.59, 30.22], [2.07, 6.35, 30.22], [-1.69, 7.34, 30.23], [-4.1, 3.47, 29.91], [1.17, 8.36, 30.01], [-3.26, 8.98, 30.04], [-9.93, 7.88, 47.16], [-16.19, 4.33, 46.99], [-10.3, 11.38, 47.11], [-9.99, 4.13, 46.95], [-11.44, 9.39, 46.79], [-6.23, 10.45, 46.77], [-6.81, 8.32, 46.96], [-12.67, 7.53, 46.52], [-10.95, 6.05, 46.6], [-13.09, 10.99, 46.55], [-8.56, 8.25, 45.47], [-4.79, 10.48, 45.22], [-15.23, 4.96, 45.18], [-7.63, 10.41, 45.18], [-9.45, 11.68, 45.07], [-8.42, 4.28, 45.15], [-12.28, 5.09, 44.93], [-10.38, 9.51, 44.89], [-9.53, 6.23, 44.9], [-13.8, 6.77, 44.81], [-6.84, 4.74, 43.51], [-6.24, 10.19, 43.38], [-7.46, 8.16, 43.43], [-12.32, 7.52, 43.27], [-10.97, 5.7, 43.17], [-16.24, 4.64, 43.16], [-9.62, 3.88, 43.08], [-10.3, 11.65, 42.96], [-11.51, 9.6, 42.95], [-15.14, 6.66, 42.85], [-8.11, 4.65, 41.55], [-12.43, 5.17, 41.5], [-7.32, 10.29, 41.46], [-9.68, 6.32, 41.39], [-8.28, 8.14, 41.3], [-13.54, 7.13, 41.33], [-10.1, 9.37, 41.23], [-6.74, 6.44, 41.14], [-12.99, 9.32, 41.16], [-9.13, 11.54, 41.07], [-4.62, 8.9, 39.77], [-10.96, 5.45, 39.7], [-9.22, 3.95, 39.7], [-10.74, 11.55, 39.51], [-6.25, 10.43, 39.45], [-11.5, 9.38, 39.45], [-12.27, 7.2, 39.39], [-7.49, 8.5, 39.19], [-5.74, 7.0, 39.19], [-12.08, 3.55, 39.12], [-13.88, 7.22, 37.83], [-10.02, 9.43, 37.74], [-9.97, 6.0, 37.76], [-12.91, 9.38, 37.67], [-8.43, 4.3, 37.6], [-9.46, 11.63, 37.57], [-7.02, 6.12, 37.51], [-5.18, 10.56, 37.44], [-14.79, 5.17, 37.4], [-8.6, 7.8, 37.34], [-12.08, 3.7, 36.04], [-11.49, 9.15, 35.95], [-12.71, 7.1, 35.94], [-7.08, 8.56, 35.84], [-16.23, 4.65, 35.72], [-10.98, 5.7, 35.72], [-10.68, 11.24, 35.6], [-9.25, 4.29, 35.5], [-6.26, 10.65, 35.49], [-9.87, 7.7, 35.4], [-13.35, 3.57, 34.07], [-7.15, 6.22, 34.04], [-12.61, 9.22, 34.01], [-14.96, 5.26, 33.9], [-13.54, 7.05, 33.85], [-8.29, 8.17, 33.9], [-4.84, 10.44, 33.75], [-12.0, 5.38, 33.64], [-7.73, 10.36, 33.7], [-8.09, 4.19, 33.64], [-9.92, 7.81, 32.34], [-16.27, 4.37, 32.24], [-10.35, 11.23, 32.26], [-9.71, 4.19, 32.04], [-11.56, 9.3, 32.04], [-6.3, 10.38, 31.86], [-7.05, 8.21, 31.96], [-12.83, 7.38, 31.67], [-11.06, 5.88, 31.57], [-13.15, 10.85, 31.61], [-8.72, 8.19, 30.52], [-4.68, 10.56, 30.35], [-15.33, 4.84, 30.31], [-7.92, 10.29, 30.39], [-9.65, 11.48, 30.16], [-8.4, 4.27, 30.28], [-12.49, 4.99, 30.01], [-10.63, 9.33, 30.0], [-9.37, 6.16, 30.08], [-14.12, 6.54, 30.01]], "relaxed_positions_A": [[-10.5, 6.31, 6.6], [-12.6, 4.21, 6.64], [-12.61, 4.2, 9.42], [-10.5, 6.3, 9.37], [-10.51, 6.3, 12.53], [-12.61, 4.2, 12.53], [-12.61, 4.2, 15.5], [-10.51, 6.3, 15.5], [-10.51, 6.3, 18.47], [-12.61, 4.2, 18.47], [-12.61, 4.2, 21.44], [-10.51, 6.3, 21.44], [-10.65, 6.46, 24.4], [-12.59, 4.25, 24.43], [-12.27, 4.58, 27.47], [-10.58, 6.69, 27.2], [-10.5, 10.51, 6.6], [-12.6, 8.41, 6.64], [-12.61, 8.4, 9.42], [-10.5, 10.51, 9.37], [-10.51, 10.51, 12.53], [-12.61, 8.41, 12.53], [-12.61, 8.41, 15.5], [-10.51, 10.51, 15.5], [-10.51, 10.51, 18.47], [-12.61, 8.41, 18.47], [-12.61, 8.41, 21.44], [-10.51, 10.51, 21.44], [-10.54, 10.6, 24.41], [-12.6, 8.49, 24.39], [-11.92, 8.84, 28.18], [-10.33, 10.79, 27.31], [-6.3, 6.31, 6.6], [-8.4, 4.21, 6.64], [-8.4, 4.2, 9.42], [-6.3, 6.3, 9.37], [-6.3, 6.3, 12.53], [-8.41, 4.2, 12.53], [-8.41, 4.2, 15.5], [-6.3, 6.3, 15.5], [-6.3, 6.3, 18.47], [-8.41, 4.2, 18.47], [-8.41, 4.2, 21.44], [-6.3, 6.3, 21.44], [-6.27, 6.16, 24.4], [-8.4, 4.15, 24.43], [-8.47, 4.04, 27.04], [-6.47, 6.2, 27.35], [-6.3, 10.51, 6.6], [-8.4, 8.41, 6.64], [-8.4, 8.4, 9.42], [-6.3, 10.51, 9.37], [-6.3, 10.51, 12.53], [-8.41, 8.41, 12.53], [-8.41, 8.41, 15.5], [-6.3, 10.51, 15.5], [-6.3, 10.51, 18.47], [-8.41, 8.41, 18.47], [-8.41, 8.41, 21.44], [-6.3, 10.51, 21.44], [-6.39, 10.55, 24.39], [-8.39, 8.41, 24.48], [-8.22, 8.44, 27.15], [-6.27, 10.43, 27.17], [-2.1, 6.31, 6.6], [-4.2, 4.21, 6.64], [-4.2, 4.2, 9.42], [-2.1, 6.3, 9.37], [-2.1, 6.3, 12.53], [-4.2, 4.2, 12.53], [-4.2, 4.2, 15.5], [-2.1, 6.3, 15.5], [-2.1, 6.3, 18.47], [-4.2, 4.2, 18.47], [-4.2, 4.2, 21.44], [-2.1, 6.3, 21.44], [-2.05, 6.16, 24.54], [-4.25, 4.1, 24.38], [-4.37, 3.8, 27.55], [-2.33, 6.03, 27.41], [-6.3, 2.1, 6.6], [-4.2, 8.41, 6.64], [-4.2, 8.4, 9.42], [-6.3, 2.1, 9.37], [-6.3, 2.1, 12.53], [-4.2, 8.41, 12.53], [-4.2, 8.41, 15.5], [-6.3, 2.1, 15.5], [-6.3, 2.1, 18.47], [-4.2, 8.41, 18.47], [-4.2, 8.41, 21.44], [-6.3, 2.1, 21.44], [-6.22, 1.94, 24.41], [-4.24, 8.31, 24.44], [-4.46, 8.14, 27.11], [-6.61, 2.02, 27.63], [-14.71, 6.31, 6.6], [-16.81, 4.21, 6.64], [-12.61, 12.61, 9.42], [-14.71, 6.3, 9.37], [-14.71, 6.3, 12.53], [0.0, 0.0, 12.53], [0.0, 0.0, 15.5], [-14.71, 6.3, 15.5], [-14.71, 6.3, 18.47], [0.0, 0.0, 18.47], [0.0, 0.0, 21.44], [-14.71, 6.3, 21.44], [-14.67, 6.44, 24.44], [-16.79, 4.24, 24.61], [-16.58, 4.39, 27.41], [-14.56, 6.33, 27.31], [2.11, 6.31, 6.6], [0.01, 4.21, 6.64], [0.0, 4.2, 9.42], [2.11, 6.3, 9.37], [2.1, 6.3, 12.53], [0.0, 4.2, 12.53], [0.0, 4.2, 15.5], [2.1, 6.3, 15.5], [2.1, 6.3, 18.47], [0.0, 4.2, 18.47], [0.0, 4.2, 21.44], [2.1, 6.3, 21.44], [2.05, 6.26, 24.54], [-0.01, 4.17, 24.45], [-0.14, 4.21, 28.12], [2.0, 6.32, 27.44], [-2.1, 2.1, 6.6], [0.01, 8.41, 6.64], [0.0, 8.4, 9.42], [-2.1, 2.1, 9.37], [-2.1, 2.1, 12.53], [0.0, 8.41, 12.53], [0.0, 8.41, 15.5], [-2.1, 2.1, 15.5], [-2.1, 2.1, 18.47], [0.0, 8.41, 18.47], [0.0, 8.41, 21.44], [-2.1, 2.1, 21.44], [-2.1, 2.07, 24.47], [-0.02, 8.37, 24.48], [0.06, 8.23, 27.87], [-2.16, 2.0, 27.47], [-3.62, 1.58, 47.14], [-5.68, 6.44, 46.97], [-3.99, 5.08, 47.08], [0.53, 6.24, 46.92], [-5.13, 3.1, 46.76], [0.08, 4.16, 46.74], [-0.5, 2.02, 46.94], [-2.15, 9.64, 46.5], [-0.44, 8.17, 46.57], [-6.78, 4.7, 46.52], [-2.25, 1.96, 45.44], [1.52, 4.18, 45.19], [-4.72, 7.07, 45.16], [-1.32, 4.12, 45.15], [-3.14, 5.39, 45.05], [2.09, 6.4, 45.12], [-1.77, 7.2, 44.9], [-4.07, 3.22, 44.86], [0.99, 8.34, 44.87], [-3.28, 8.89, 44.79], [-13.14, 11.06, 43.49], [0.07, 3.9, 43.36], [-1.15, 1.87, 43.4], [-1.81, 9.63, 43.24], [-0.45, 7.81, 43.15], [-5.73, 6.76, 43.14], [0.89, 5.99, 43.06], [-3.99, 5.36, 42.93], [-5.2, 3.31, 42.93], [-4.62, 8.78, 42.82], [2.41, 6.77, 41.53], [-1.91, 7.29, 41.47], [-1.01, 4.0, 41.43], [0.83, 8.44, 41.36], [-1.97, 1.85, 41.27], [-3.03, 9.24, 41.3], [-3.79, 3.08, 41.2], [-0.43, 0.15, 41.11], [-6.68, 3.03, 41.13], [-2.82, 5.25, 41.04], [-15.12, 6.81, 39.75], [-0.44, 7.56, 39.68], [1.3, 6.07, 39.68], [-4.43, 5.26, 39.48], [0.06, 4.14, 39.42], [-5.19, 3.09, 39.42], [-1.76, 9.32, 39.36], [-1.18, 2.2, 39.17], [-16.25, 4.91, 39.17], [-1.57, 5.66, 39.1], [-3.36, 9.33, 37.8], [-3.71, 3.14, 37.71], [0.55, 8.12, 37.73], [-6.6, 3.08, 37.64], [2.09, 6.42, 37.57], [-3.15, 5.34, 37.55], [3.49, 8.23, 37.49], [1.13, 4.27, 37.41], [-4.27, 7.29, 37.37], [-2.29, 1.5, 37.32], [-1.57, 5.81, 36.01], [-5.18, 2.86, 35.93], [-2.2, 9.22, 35.91], [-0.77, 2.27, 35.81], [-5.72, 6.76, 35.69], [-0.46, 7.81, 35.69], [-4.37, 4.95, 35.58], [1.27, 6.41, 35.48], [0.05, 4.36, 35.46], [-3.56, 1.4, 35.37], [-2.83, 5.76, 34.09], [3.3, 8.33, 34.02], [-6.25, 3.0, 33.97], [-4.4, 7.43, 33.94], [-3.0, 9.25, 33.81], [-1.97, 1.92, 33.84], [1.46, 4.13, 33.75], [-1.44, 7.54, 33.66], [-1.41, 4.1, 33.68], [2.42, 6.27, 33.62], [-3.51, 1.71, 32.22], [-5.64, 6.59, 32.22], [-3.9, 5.08, 32.24], [0.84, 6.3, 32.03], [-5.14, 3.2, 31.94], [0.05, 4.12, 31.94], [-0.71, 1.98, 31.9], [-2.13, 9.67, 31.75], [-0.41, 8.14, 31.75], [-6.8, 4.68, 31.62], [-2.35, 2.11, 30.34], [1.51, 4.21, 30.19], [-4.49, 7.3, 30.47], [-1.35, 4.16, 30.2], [-3.04, 5.6, 30.2], [2.08, 6.36, 30.21], [-1.68, 7.34, 30.24], [-4.09, 3.47, 29.92], [1.16, 8.36, 30.01], [-3.24, 8.99, 30.01], [-9.92, 7.89, 47.14], [-16.19, 4.34, 46.97], [-10.3, 11.39, 47.08], [-9.98, 4.14, 46.92], [-11.43, 9.4, 46.76], [-6.22, 10.46, 46.74], [-6.8, 8.33, 46.94], [-12.66, 7.54, 46.5], [-10.95, 6.07, 46.57], [-13.08, 11.01, 46.52], [-8.56, 8.26, 45.44], [-4.78, 10.49, 45.19], [-15.22, 4.97, 45.16], [-7.63, 10.43, 45.15], [-9.45, 11.69, 45.05], [-8.42, 4.3, 45.12], [-12.28, 5.1, 44.9], [-10.37, 9.53, 44.86], [-9.52, 6.24, 44.87], [-13.79, 6.78, 44.79], [-6.84, 4.75, 43.49], [-6.23, 10.21, 43.36], [-7.46, 8.17, 43.4], [-12.31, 7.53, 43.24], [-10.96, 5.71, 43.15], [-16.24, 4.66, 43.14], [-9.61, 3.89, 43.06], [-10.29, 11.66, 42.93], [-11.5, 9.62, 42.93], [-15.13, 6.68, 42.82], [-8.1, 4.66, 41.53], [-12.42, 5.18, 41.47], [-7.31, 10.3, 41.43], [-9.68, 6.34, 41.36], [-8.27, 8.16, 41.27], [-13.54, 7.14, 41.3], [-10.09, 9.39, 41.2], [-6.73, 6.45, 41.11], [-12.98, 9.33, 41.13], [-9.12, 11.55, 41.04], [-4.62, 8.92, 39.75], [-10.95, 5.46, 39.68], [-9.21, 3.96, 39.68], [-10.74, 11.57, 39.48], [-6.24, 10.44, 39.42], [-11.5, 9.39, 39.42], [-12.26, 7.21, 39.36], [-7.48, 8.51, 39.17], [-5.74, 7.01, 39.17], [-12.08, 3.56, 39.1], [-13.87, 7.23, 37.8], [-10.01, 9.45, 37.71], [-9.96, 6.02, 37.73], [-12.91, 9.39, 37.64], [-8.42, 4.32, 37.57], [-9.46, 11.64, 37.55], [-7.02, 6.13, 37.49], [-5.18, 10.58, 37.41], [-14.78, 5.19, 37.37], [-8.59, 7.81, 37.32], [-12.08, 3.71, 36.01], [-11.49, 9.17, 35.93], [-12.71, 7.11, 35.91], [-7.08, 8.58, 35.81], [-16.23, 4.66, 35.69], [-10.97, 5.71, 35.69], [-10.67, 11.25, 35.58], [-9.24, 4.31, 35.48], [-6.25, 10.66, 35.46], [-9.87, 7.71, 35.37], [-13.34, 3.59, 34.05], [-7.15, 6.24, 34.03], [-12.61, 9.23, 34.0], [-14.95, 5.27, 33.88], [-13.53, 7.06, 33.82], [-8.27, 8.18, 33.88], [-4.83, 10.46, 33.75], [-11.99, 5.39, 33.63], [-7.73, 10.37, 33.69], [-8.08, 4.2, 33.62], [-9.9, 7.84, 32.33], [-16.26, 4.38, 32.23], [-10.34, 11.25, 32.25], [-9.7, 4.2, 32.03], [-11.55, 9.31, 32.03], [-6.28, 10.39, 31.86], [-7.03, 8.23, 31.96], [-12.81, 7.4, 31.67], [-11.06, 5.89, 31.56], [-13.14, 10.87, 31.6], [-8.7, 8.21, 30.51], [-4.64, 10.57, 30.39], [-15.32, 4.87, 30.31], [-7.92, 10.32, 30.41], [-9.64, 11.5, 30.14], [-8.39, 4.28, 30.27], [-12.48, 5.0, 30.03], [-10.6, 9.34, 30.01], [-9.37, 6.17, 30.1], [-14.09, 6.56, 29.98]], "largest_force_eV_per_A": 0.014}, "notes_on_the_results": {"warnings": ["Spin–orbit coupling may close or invert PbS's gap, so its edges may be out by a few tenths of an eV.", "The comparison with measurements had no search of the whole zone, and took every spin–orbit shift from r²SCAN, so it doesn't test how the edges of PbS are found here."], "why_null": "Values of lattice_lengths_A and fit that aren't known to be sound are left out."}, "run_times": ["structure search with the learned potential PET-MAD and D3 (344 atoms): 758 s on 16 vCPUs (Intel Xeon).", "r²SCAN+rVV10 potentials and edges of a bulk crystal in our DFT code, 2 runs (2 to 40 atoms): 5 to 9 s each on 16 vCPUs (AMD EPYC).", "HSE06 band edges of a bulk crystal in our DFT code (2 atoms): 8 s on 16 vCPUs (AMD EPYC).", "HSE06 band edges of a bulk crystal in our DFT code (40 atoms): 116 s on 60 vCPUs (AMD EPYC).", "r²SCAN+rVV10 relaxation of a slab in our DFT code, 2 runs (344 atoms): 1,193 to 1,371 s each on 60 vCPUs (AMD EPYC).", "r²SCAN+rVV10 single point of a slab in our DFT code, 2 runs (344 atoms): 312 to 482 s each on 60 vCPUs (AMD EPYC, Intel Xeon).", "r²SCAN+rVV10 relaxation of a slab in our DFT code, 3 runs (144 to 200 atoms): 60 to 420 s each on 16 vCPUs (AMD EPYC, Intel Xeon).", "r²SCAN+rVV10 single point of a slab in our DFT code, 3 runs (144 to 200 atoms): 48 to 147 s each on 16 vCPUs (AMD EPYC).", "HSE06 band edges of PbS, at listed points and over the zone, in our DFT code (2 atoms): 9 s on 16 vCPUs (AMD EPYC).", "HSE06 band edges of PbS over the zone, without and with spin–orbit coupling, each started from r²SCAN, in our DFT code (2 atoms): 54 s on 16 vCPUs (Intel Xeon).", "HSE06 band edges of Dy₂O₃, at listed points and over the zone, in our DFT code (40 atoms): 27 s on 16 vCPUs (AMD EPYC)."]}